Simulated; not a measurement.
{"formula": "Sr4Au9Ga13", "space_group": "P-6m2", "property": "Bader charges", "method": {"name": "r²SCAN, with Bader's analysis of the density", "program": "our DFT code", "known_error": "In our tests on over 100 crystals, our DFT code's and VASP's mean charges of an element differed by 0.01 e in the median, and by about 0.3 e at most, in perchlorates, where our DFT code's match a calculation with all the electrons."}, "notes": ["Sites are numbered by element in the order of the structure's list, and are given only where an element's atoms differ by 0.05 e or more.", "A Bader charge is not an oxidation state: in a salt it's usually smaller, and in an alloy it also counts how the atoms share the space.", "Our own script averages the atoms' charges, and gives any maximum of the density on a bond between two like atoms of a non-metal or metalloid to those atoms.", "Electrons between the atoms, as in an electride, count as an atom's unless the density has a maximum there.", "The values leave out spin–orbit coupling."], "values": {"mean_charges_e": {"Sr": 1.43, "Au": -1.15, "Ga": 0.35}, "charges_of_unlike_sites_e": {"Au1": -1.26, "Au2": -0.95, "Au3": -1.24, "Ga1": 0.06, "Ga2": 0.32, "Ga3": 0.44, "Ga4": 0.38}, "mean_basin_volumes_Å3": {"Sr": 18.8, "Au": 26.1, "Ga": 16.8}}, "structure": {"cell": {"a": 11.887, "c": 4.316}, "sites": [["Sr", "1a", 0, 0, 0], ["Sr", "3k", 0.462, 0.538, 0.5], ["Au", "3j", 0.2098, 0.7902, 0], ["Au", "3j", 0.5808, 0.4192, 0], ["Au", "3k", 0.8749, 0.1251, 0.5], ["Ga", "1c", "1/3", "2/3", 0], ["Ga", "3k", 0.1329, 0.8671, 0.5], ["Ga", "3k", 0.7463, 0.2537, 0.5], ["Ga", "6l", 0.323, 0.0435, 0]], "relaxed_in": "r²SCAN", "starting_structure": "a guess, made by putting other elements into another crystal's structure, and relaxing or resizing it with learned potentials"}, "ground_state": {"method": "r²SCAN", "program": "our DFT code", "energy_above_hull_meV_per_atom": 6, "magnetic_order": "none"}, "run_times": {"this_property": ["Our DFT code, r²SCAN single point with Bader charges (26 atoms, 300 k-points): 66 s on 16 vCPUs (Intel Xeon)."]}}